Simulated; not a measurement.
{"formula": "BaNi2Al", "space_group": "Pmmn", "property": "Bader charges", "method": {"name": "r²SCAN, with Bader's analysis of the density", "program": "our DFT code", "known_error": "In our tests on over 100 crystals, our DFT code's and VASP's mean charges of an element differed by 0.01 e in the median, and by about 0.3 e at most, in perchlorates, where our DFT code's match a calculation with all the electrons."}, "notes": ["A Bader charge is not an oxidation state: in a salt it's usually smaller, and in an alloy it also counts how the atoms share the space.", "Our own script averages the atoms' charges, and gives any maximum of the density on a bond between two like atoms of a non-metal or metalloid to those atoms.", "Electrons between the atoms, as in an electride, count as an atom's unless the density has a maximum there."], "structure": {"origin_choice": 2, "cell": {"a": 4.172, "b": 6.79, "c": 6.01}, "sites": [["Ba", "2a", 0.25, 0.25, 0.1239], ["Ni", "4e", 0.25, 0.0683, 0.5885], ["Al", "2b", 0.25, 0.75, 0.4008]], "relaxed_in": "r²SCAN", "starting_structure": "a guess, made by putting other elements into a known structure and scaling its cell"}, "values": {"mean_charges_e": {"Ba": 1.15, "Ni": -1.26, "Al": 1.37}, "mean_basin_volumes_Å3": {"Ba": 29.4, "Ni": 21.7, "Al": 12.4}}, "ground_state": {"method": "r²SCAN", "program": "our DFT code", "energy_above_hull_meV_per_atom": 106, "magnetic_order": "none"}, "run_times": {"this_property": ["Our DFT code, r²SCAN single point with Bader charges (8 atoms, 480 k-points): 31 s on 4 vCPUs (AMD EPYC)."]}}